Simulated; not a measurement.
{"property": "migration barrier, by several methods", "host": "Ge", "host_structure": "diamond-cubic", "defect": "interstitial Ti", "charge": 1, "unpaired_electrons": 3, "definition": "The highest point of the lowest path that was found on which the guest can travel without end in at least one direction, counted from the defect's lowest form (a form is a relaxed local minimum), at a fixed charge and spin. As for diffusion in equilibrium, the path needn't pass through that form, though a guest that starts there has to get out of it first. The guest may take a host atom's site while that atom stays beside it (within 3.3 Å for the lowest form, unless the path has a lower one, and about 4.7 Å on the way, or 0.3 Å more in the larger cell). It leaves out the energy to form the defect, and any trapping at others. That path is r²SCAN's, for travel in all three dimensions. A rough first look in r²SCAN tried the charges +2, +1 and 0, and set aside 0, for which it had no lowest form that held its carriers. This one was taken as the lowest of the rest over part of the gap. It needn't be the stable one at a given Fermi level.", "in_every_method": "The structures are r²SCAN's, in fixed supercells on the host's r²SCAN lattice, and the other methods' values are at those. A method shares the doubts of those that it builds on. There is no zero-point, thermal or spin–orbit term, and the two functionals have no added dispersion term. The number of unpaired electrons is held. A charged cell has a uniform background, and no correction, which would nearly cancel in a barrier.", "check_against_measurements": "The measured barriers were of guests and vacancies, mostly in silicon, all under 2.1 eV, and none of a halogen. RPA+ and CCSD(T) came no nearer than r²SCAN. The search can miss a lower form or path, which no later method would mend, and a measured barrier can include trapping or be along a harder direction.", "methods": [{"method": "r²SCAN", "program": "dft", "how": "Plane-wave PAW DFT, on the host's r²SCAN lattice, with the supercell fixed and all atoms free. Forms were relaxed from many starts and joined by climbing-image elastic bands, in r²SCAN at 420 eV, in 64 sites with 2×2×2 k-points. The search then went on from its low forms and hops in 216 sites with one mean-value k-point. In all it took 73 relaxations and 28 bands in r²SCAN. r²SCAN's barrier is from single points on the deciding structures, at 520 eV with 2×2×2 k-points. Those runs were made earlier, and aren't among the times below.", "known_error": "It missed 20 measured barriers in covalent semiconductors by 0.11 eV on average (at worst 0.75 too low).", "barrier_eV": 1.24}, {"method": "HSE06", "program": "dft", "how": "r²SCAN's value, plus the change from r²SCAN to HSE06 in self-consistent single points, in 64 sites at 520 eV with 2×2×2 k-points.", "known_error": "It missed 20 measured barriers in covalent semiconductors by 0.14 eV on average (at worst 0.76 too low).", "barrier_eV": 1.26}, {"method": "RPA+ on r²SCAN's orbitals", "program": "dft", "how": "r²SCAN's value, plus the change from r²SCAN to exact exchange with random-phase correlation and a local short-range correction, evaluated once on r²SCAN's orbitals. That is for the whole cell of 64 sites at 500 eV, without the cores' correlation, at the one k-point (½, ½, 0).", "known_error": "It missed 19 measured barriers in covalent semiconductors by 0.11 eV on average (at worst 0.78 too low). Another k-point moved its change by up to 0.24 eV in a test with a small gap, and by 0.03 or less in four others.", "barrier_eV": 1.26, "each_run_with_its_scf": ["49.8 minutes on 60 vCPUs, with 34 GiB", "57.3 minutes on 60 vCPUs, with 34 GiB"]}, {"method": "RPA+ on HSE06's orbitals", "program": "dft", "how": "HSE06's value, plus the change from HSE06 to exact exchange with random-phase correlation and a local short-range correction, evaluated once on HSE06's orbitals. That is for the whole cell of 64 sites at 500 eV, without the cores' correlation, at the one k-point (½, ½, 0).", "known_error": "It missed 20 measured barriers in covalent semiconductors by 0.11 eV on average (at worst 0.77 too low). Other k-points moved its change by up to 0.05 eV in five hops in Si and Ge.", "doubts": ["Some of these results are doubtful; see the notes after them."], "barrier_eV": 1.25, "each_run_with_its_scf": ["55.9 minutes on 60 vCPUs, with 49 GiB", "72.4 minutes on 60 vCPUs, with 49 GiB"], "notes_on_the_results": {"doubts": ["The program warned of gap_may_close, as given below."]}}, {"method": "CCSD(T) embedded in RPA+", "program": "dft", "how": "The value in RPA+ on HSE06's orbitals, plus the change when coupled cluster with singles, doubles and perturbative triples replaces it for a region around the defect, in the same cell and at the same k-point. It keeps about 8 to 11 virtual natural orbitals for each occupied one, with an MP2 correction for more. The rest of the crystal stays in RPA+.", "known_error": "It missed 20 measured barriers in covalent semiconductors by 0.11 eV on average (at worst 0.73 too low). A larger region or more virtual orbitals moved it by up to 0.03 eV in five simple closed-shell hops.", "why_null": "It wasn't run, since a region of whole shells, with all the nearest neighbours of the atoms that change, would have over about 33 occupied orbitals, the limit that was set for these machines' memory.", "barrier_eV": null}], "warnings_in_those_runs": {"gap_may_close": "In an SCF for embedding: The band gap may be spurious or overestimated because this calculation uses exact exchange with too few k-points."}, "structures": {"about": "r²SCAN's places in the smaller cell, in Å, of the atoms near the change, at the minimum and then at the saddle, where like atoms are paired by nearness. The saddle needn't lie beside the minimum, so the arrows needn't show a single hop, and an atom's periodic image may be nearer to the guest than the place that is shown.", "unit_cell_ang": [[5.675, 0.0, 0.0], [0.0, 5.675, 0.0], [0.0, 0.0, 5.675]], "supercell_ang": [[0.0, -11.35, 0.0], [-11.35, 0.0, 0.0], [0.0, 0.0, -11.35]], "atoms": ["Ti 0.00 0.00 0.00 → -0.71 -0.70 0.71", "Ge -1.48 -1.48 -1.48 → -1.45 -1.45 -1.56", "Ge 0.00 0.00 2.89 → 0.04 0.04 2.98", "Ge -1.48 1.49 1.48 → -1.53 1.61 1.44", "Ge 1.49 -1.48 1.49 → 1.61 -1.53 1.44", "Ge 0.00 -2.89 0.00 → 0.11 -3.02 -0.02", "Ge -2.89 0.00 0.00 → -3.02 0.12 -0.02", "Ge 1.49 1.49 -1.48 → 1.39 1.39 -1.39", "Ge 0.01 0.00 -2.89 → 0.00 0.00 -2.89", "Ge 2.89 0.00 0.00 → 2.88 -0.01 0.00", "Ge 0.00 2.90 0.00 → -0.01 2.88 0.00"]}, "run_times": ["r²SCAN single point, in the DFT code, 2 runs (65 atoms): 62 to 80 s each on 16 vCPUs (AMD EPYC).", "HSE06 single point, in the DFT code, 2 runs (65 atoms): 429 to 747 s each on 16 vCPUs (AMD EPYC).", "RPA+ single point on r²SCAN's orbitals, in the DFT code, 2 runs (65 atoms): 2,986 to 3,438 s each on 60 vCPUs (Intel Xeon).", "RPA+ single point on HSE06's orbitals, in the DFT code, 2 runs (65 atoms): 3,357 to 4,344 s each on 60 vCPUs (Intel Xeon)."]}